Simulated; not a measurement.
{"film": "amorphous In–Ga–Zn oxide (In:Ga:Zn = 4:1:1)", "defect": "one added F", "method": "Plane-wave PAW DFT in our DFT code, at the one k-point (¼, ¼, ¼) and at the film's own fixed lattice. r²SCAN found the structures, with the middle of a smooth cutoff at 330 eV in the searches and then at 540 eV. HSE06, DD-PBE0 and HISS are single points at those structures, at 510 eV. DD-PBE0 has 1/ε∞ = 0.257 of exact exchange, by the film's calculated ε∞, and HISS is a double range-separated hybrid. An even number of electrons was relaxed without spin, and then tested for a lower magnetic state in r²SCAN, but not in the hybrids. \"HSE06, relaxed\" is no single point, but has each structure converged again in HSE06. At each charge DFT relaxed starting structures about the site. Where a first round of those gave a form of the wanted sort, with an even number of electrons, a learned potential proposed more. The lowest form of that sort was taken, which needn't be the lowest in the cell. Where hops were searched, it then settled, step by step, into any lower minimum that it reaches with its charge kept, either over less than 0.2 eV or, if that minimum is no hop away, by a way no higher than its lowest hop. The film wasn't annealed about it. Only the ion F⁻ was searched, between the film's atoms or in the place of an O that it pushes out. The first starts lay within about 3.5 Å of the chosen O, and were followed wherever they relaxed to. A hop moves the defect by over 1.5 Å, or changes which anions are bonded to each other. It keeps its charge all the way, and in r²SCAN has a barrier back of at least 0.15 eV. Ways on which the charge leaves for a band weren't aimed at, and don't count. A move of under 2.5 Å counts only if the ion both loses a metal and gains one. Changing places with an O was hardly searched. A hop may only cross the void that it's in, and leaving that can take several times as much, so the lowest doesn't show how mobile it is. A hop's barrier is r²SCAN's highest saddle over the start, with no zero-point energy or correction for images. Where it has several, those within 0.1 eV of that one were tested too, and some lower ones, as where its prefactor is large. Its rate adds the waiting time over any of them that lengthens the wait by a quarter or more in some method. An untested one may still be the slowest. A rate is along that one way, and counts no time in any minimum but the start. A hop's end may fall further. A single hop may be undone, so these aren't the activation energies of diffusion. Rates are from harmonic transition-state theory with quantum modes and no thermal expansion, times Skodje and Truhlar's tunnelling factor for a parabolic barrier. A prefactor is one saddle's rate divided by exp(−barrier/kT), so it includes the zero-point energy, which the barrier leaves out. Every method's rate has r²SCAN's prefactor, in which any other mode within 15 cm⁻¹ of zero counts as 15. A hop is a site's lowest of its sort in r²SCAN, even where the defect would sooner ionise. A site has no value where none of that sort was converged, and may have none where its search suggests a lower one, so those that have one needn't be typical. Nor has it one in a method in which the hop is shallow, with a filled level at its start or a counted saddle over the conduction edge or within 0.3 eV of it. Of a site's hops that end with the same sort of bonds among anions, only the lowest counts, and none does where a lower way was left unjoined. Two sites that lead to one form and hop count once. Each quantity is over the sites that have it in all the methods shown, if there are at least four, and a method that lacks over a fifth of its sites isn't shown. Any groups are by the metals about the defect's anion at the start.", "film's_making": "The film is modelled by 7 cubic, periodic and stoichiometric cells of 174 atoms, with no surface and no hydrogen of their own. A learned potential cooled each from a melt, at 10 K/ps from 1,900 to 700 K, at no pressure. 1 more of this film's cells was dropped for beginning to crystallise. r²SCAN relaxed the cells to zero pressure, though a cube keeps a shear stress of about 1 GPa, and aged them: it put a vacancy (neutral, and +2) or a proton at each O, or a hydride beside each metal atom, relaxed, undid that and relaxed again, and kept any form that was over 0.04 eV lower with no O–O or metal–metal bond. A wider search can still find lower ones. A sputtered or ALD film isn't made so, and its structure may differ.", "known_errors": {"hops": "At 14 sites of seven such defects in two compositions, r²SCAN's search was repeated with about twice the starts and paths. Two, of F and Cl in an O's place, found lower starts and hadn't ended. Of the others' 14 lowest barriers, eight stayed within 0.05 eV, and six fell, by 3 to 23%, so a lower hop is often missed. Converged again in cells four times as large, in r²SCAN at the lower cutoff, 13 barriers moved by 0.06 eV (root mean square; 4% of their mean), and one of them by about 20%. Another, which moves 26 atoms, didn't converge there. At the same structures, 94 r²SCAN barriers, none of them O₂'s, differed in VASP by 0.05 eV (root mean square; 4% of their mean), and the oxide ion's by 9%. Against the RPA at the same structures, 131 barriers of F, Cl, N₂ and the oxide ion differed by 8% in r²SCAN, 4% in HSE06, 5% in DD-PBE0 and 14% in HISS (root mean squares, over their mean of 1.3 eV). These defects' prefactors weren't tested, and nor was the harmonic approximation."}, "lab_check": {"hops": "We know of no measured barrier or rate that is surely this defect's, so these values are unchecked."}, "density_g/cm³": 6.37, "sites": "14 in 7 cells, each an O that was chosen at random, apart from its cell's others", "sites_at_which_a_hop_was_found,_by_charge": {"−1": 14}, "the barrier of the lowest hop found at charge −1 (F moves to another place), in eV": {"sites": 12, "mean": {"r²SCAN": 1.03, "HSE06": 1.05, "DD-PBE0": 1.05, "HISS": 1.1, "HSE06, relaxed": 1.05}, "standard_deviation": {"r²SCAN": 0.44, "HSE06": 0.42, "DD-PBE0": 0.42, "HISS": 0.42, "HSE06, relaxed": 0.42}, "least": {"r²SCAN": 0.4, "HSE06": 0.44, "DD-PBE0": 0.45, "HISS": 0.5, "HSE06, relaxed": 0.44}, "most": {"r²SCAN": 1.9, "HSE06": 1.83, "DD-PBE0": 1.83, "HISS": 1.78, "HSE06, relaxed": 1.84}}, "log10 of the rate per second of the lowest hop found at charge −1 (F moves to another place), at 100 °C": {"sites": 12, "mean": {"r²SCAN": -1.2, "HSE06": -1.4, "DD-PBE0": -1.5, "HISS": -2.2, "HSE06, relaxed": -1.4}, "standard_deviation": {"r²SCAN": 6.2, "HSE06": 5.8, "DD-PBE0": 5.8, "HISS": 5.4, "HSE06, relaxed": 5.8}}, "log10 of the rate per second of the lowest hop found at charge −1 (F moves to another place), at 250 °C": {"sites": 12, "mean": {"r²SCAN": 2.8, "HSE06": 2.6, "DD-PBE0": 2.6, "HISS": 2.1, "HSE06, relaxed": 2.6}, "standard_deviation": {"r²SCAN": 4.5, "HSE06": 4.2, "DD-PBE0": 4.2, "HISS": 3.9, "HSE06, relaxed": 4.2}}, "log10 of the rate per second of the lowest hop found at charge −1 (F moves to another place), at 400 °C": {"sites": 12, "mean": {"r²SCAN": 5.0, "HSE06": 4.9, "DD-PBE0": 4.9, "HISS": 4.5, "HSE06, relaxed": 4.9}, "standard_deviation": {"r²SCAN": 3.5, "HSE06": 3.3, "DD-PBE0": 3.3, "HISS": 3.0, "HSE06, relaxed": 3.3}}}